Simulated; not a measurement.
{"formula": "SrIr6Ge3Si", "space_group": "P-6m2", "property": "Bader charges", "method": {"name": "r²SCAN, with Bader's analysis of the density", "program": "our DFT code", "known_error": "In our tests on over 100 crystals, our DFT code's and VASP's mean charges of an element differed by 0.01 e in the median, and by about 0.3 e at most, in perchlorates, where our DFT code's match a calculation with all the electrons."}, "notes": ["Sites are numbered by element in the order of the structure's list, and are given only where an element's atoms differ by 0.05 e or more.", "A Bader charge is not an oxidation state: in a salt it's usually smaller, and in an alloy it also counts how the atoms share the space.", "Our own script averages the atoms' charges, and gives any maximum of the density on a bond between two like atoms of a non-metal or metalloid to those atoms.", "Electrons between the atoms, as in an electride, count as an atom's unless the density has a maximum there.", "The values leave out spin–orbit coupling."], "structure": {"cell": {"a": 7.158, "c": 3.881}, "sites": [["Sr", "1a", 0, 0, 0], ["Ir", "3j", 0.5302, 0.4698, 0], ["Ir", "3k", 0.2047, 0.7953, 0.5], ["Ge", "3k", 0.8045, 0.1955, 0.5], ["Si", "1c", "1/3", "2/3", 0]], "relaxed_in": "r²SCAN", "starting_structure": "a guess, made by putting other elements into another crystal's structure, and relaxing or resizing it with learned potentials"}, "values": {"mean_charges_e": {"Sr": 1.37, "Ir": -0.68, "Ge": 0.4, "Si": 1.53}, "charges_of_unlike_sites_e": {"Ir1": -0.66, "Ir2": -0.71}, "mean_basin_volumes_Å3": {"Sr": 15.7, "Ir": 18.3, "Ge": 13.1, "Si": 7.2}}, "ground_state": {"method": "r²SCAN", "program": "our DFT code", "energy_above_hull_meV_per_atom": 0, "magnetic_order": "none"}, "run_times": {"this_property": ["Our DFT code, r²SCAN single point with Bader charges (11 atoms, 637 k-points): 65 s on 4 vCPUs (AMD EPYC)."]}}